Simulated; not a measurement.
{"reaction": "Cu(hfac) + N2H4 → Cu(hfac)(NH2)2", "what": "Oxidative addition in the gas: the metal inserts into the N–NH2 bond of N2H4.", "abbreviations": {"hfac": "hexafluoroacetylacetonate, C5HO2F6"}, "about": "One reaction of two uncharged molecules in the gas. The first is a precursor for atomic layer or chemical vapour deposition, a fragment of one or the product of its earlier exchanges, and the other a co-reactant, etchant, by-product or radical that it may meet. Such reactions run where doses overlap, and are only analogues of those on a surface. The reaction was listed by rule, so the same pair may react faster in another way, and its molecules may never have been made. Each is taken as a monomer, though some, such as BH3 and many of Al's, dimerise. Formulas show which atoms are joined, and no multiple bonds.", "method": {"program": "PySCF 2.15.1, in Gaussian basis sets with density fitting. Elements beyond Kr have scalar-relativistic core potentials, and lighter ones no relativity.", "search": "The learned potential OrbMol-v2 searched each molecule's shapes, conformers and spins. It sought the path from random guesses with the bonds half made, and by drawing the free molecules together, and followed each saddle down on both sides. Isomers of one complex are taken to interconvert freely.", "structures": "The lowest few forms of each molecule and the lowest path's saddles were relaxed in ωB97X-D3(BJ), in def2-TZVP with def2-SVP on C and H. So were that path's intermediates, and the reactants' complex and the deepest one where the potential binds them by over 34 kJ/mol, in one whole spin. That functional also gave the harmonic vibrations (by finite differences), the dipoles, the Mayer bond orders and the Hirshfeld charges, whose free atoms are spherical, spin-restricted Hartree–Fock ones.", "energies": "Single points on those structures in def2-TZVPD, with no counterpoise correction. ωB97M-V is the main method, and each molecule has the spin that is lowest in it. Open shells are unrestricted, and so is a singlet saddle, pair's complex or molecule with a partly filled d shell, where ωB97X-D3(BJ) finds that lower. Those states were tested for stability only in that functional, from which the others start. The d⁰ molecules of Cr, Ru and Os were tested too, unless a doubt says otherwise, but are taken as open shells only where all four functionals prefer that by 8 kJ/mol or more, since exact exchange favours it. Other singlet molecules are restricted and untested. r²SCAN has no exact exchange, and usually puts barriers too low. Spin–orbit coupling is left out, but for the levels of free O, OH and halogen atoms, which are from separate first-order PBE0 runs in our DFT code.", "thermal_terms": "Ideal gases at 1 bar, of rigid rotors with unscaled harmonic vibrations, each in one conformer. The entropy of modes under about 100 cm⁻¹ is damped by Grimme's formula. All the methods share these terms.", "rates": "Transition-state theory from the free reactants over each saddle, with Eckart's tunnelling. That is in series with their meeting, as hard spheres 5 Å across, and with the products' parting, by detailed balance with such a meeting (or for a single product, with its falling apart at kT/h). They're forward rates, in the limit of high pressure, with any complex in a steady state. An error of 10 kJ/mol changes one eightfold at 300 °C. The shared entropies' error can be tenfold too, and isn't in the spread."}, "known_errors": ["Against measurements on small molecules, ωB97M-V missed three of our five marks. Its reaction enthalpies are off by 7 kJ/mol on average (8%) in 27 cases with no transition metal, which passed, and by 20 (24%) in 14 with one, which missed. Its 16 rates of abstraction are off threefold on average, which passed. Its 12 other rates are off twentyfold, and their changes between like cases by 106%, which missed. The worst are its only two of transition metals: Ti(NMe2)4 with NH3 is ten million times too slow, for no known reason, and Fe(CO)4 with H2, which changes spin, 20,000 times too fast. Its 20 activation energies are off by 7 kJ/mol (42%), which missed. In that order CCSD(T), which lacks that Ti case, is off by 6%, 16%, elevenfold, eightfold and 21%. Four more cases have no calculated rate. Nearly all the rates are of silanes and germanes, and none is of Mo, W, Ru, Rh or Ir, nor of an exchange between centres, a silylation, an addition to an oxo or a transfer of O.", "In 47 random cases with a rate, most of them small, a separate search from other random starts gave one over ten times higher in 1 (2%), by 300,000 times, and over ten times lower in 2.", "DFT refines only the potential's lowest saddle for a stage, unless that fails. "], "molecules": {"Cu(hfac)": {"spin": "singlet", "charges_e": ["Cu +0.47"], "dipole_D": 3.05, "symmetry_number": 2}, "N2H4": {"spin": "singlet", "reacting_bonds": ["N–N 1.42 Å, order 1.08"], "charges_e": ["N -0.23"], "dipole_D": 2.04, "symmetry_number": 2}, "Cu(hfac)(NH2)2": {"spin": "singlet", "reacting_bonds": ["Cu–N 1.82 Å, order 0.97", "Cu–N 1.83 Å, order 0.97"], "charges_e": ["Cu +0.64"], "dipole_D": 0.43, "symmetry_number": 2}}, "the_parted_bond_in_the_product": "N–N 2.51 Å, order 0.15", "reaction_enthalpy_at_298_K_kJ_mol": {"ωB97M-V": -5.7, "PW6B95-D3(BJ)": -18.7, "PBE0-D3(BJ)": -26.5, "r²SCAN-D4": -117.5, "range": "111.8 kJ/mol, 266% of their mean size", "signs": "agree"}, "of_which_zero_point_kJ_mol": 0.0, "reaction_entropy_at_298_K_J_mol_K": -170.4, "ωB97M-V_reaction_free_energy_at_1_bar_kJ_mol": {"100 °C": 58.2, "200 °C": 75.3, "300 °C": 92.1, "400 °C": 108.6}, "paths": [{"whole_spin": "singlet", "tries": 160, "path": "The lowest found. A lower one may exist.", "stages": [{"imaginary_mode_cm-1": "607i", "enthalpy_over_the_free_reactants_at_298_K_kJ_mol": {"ωB97M-V": 33.9, "PW6B95-D3(BJ)": 21.3, "PBE0-D3(BJ)": 16.3, "r²SCAN-D4": -50.1, "range": "84.0 kJ/mol, 276% of their mean size", "signs": "differ"}, "of_which_zero_point_kJ_mol": -5.4, "entropy_at_298_K_J_mol_K": -161.9, "parting": ["N–N 1.96 Å, order 0.59"], "forming": ["Cu–N 1.90 Å, order 0.66", "Cu–N 1.90 Å, order 0.65"], "charge_on_the_first_reactants_atoms_e": -0.01, "spin_on_them": 0.32, "structure_Å": "Cu 0.00 0.00 0.00; O 1.58 0.87 -0.90; C 2.76 0.79 -0.49; C 3.25 0.12 0.65; H 4.32 0.16 0.86; C 2.41 -0.59 1.52; O 1.17 -0.76 1.45; C 3.05 -1.28 2.75; F 2.52 -0.79 3.88; F 2.80 -2.60 2.72; F 4.38 -1.12 2.82; C 3.77 1.55 -1.38; F 3.46 2.85 -1.42; F 3.72 1.07 -2.64; F 5.04 1.44 -0.96; N -1.62 0.92 -0.39; H -1.87 1.03 -1.36; H -2.46 0.98 0.17; N -1.57 -1.04 -0.27; H -2.11 -1.16 -1.12; H -2.19 -1.18 0.52"}], "lowest_complexes_found": [{"what": "the reactants' complex", "enthalpy_over_the_free_reactants_at_298_K_kJ_mol": {"ωB97M-V": -134.6, "PW6B95-D3(BJ)": -132.6, "PBE0-D3(BJ)": -137.8, "r²SCAN-D4": -153.8, "range": "21.2 kJ/mol, 15% of their mean size", "signs": "agree"}, "entropy_at_298_K_J_mol_K": -155.4, "parting": ["N–N 1.44 Å, order 1.06"], "forming": ["Cu–N 1.97 Å, order 0.55", "Cu–N 2.81 Å, order 0.00"], "charge_on_the_first_reactants_atoms_e": -0.18}]}], "rates": {"°C": [100, 200, 300, 400], "log10_rate_constant_cm3_per_molecule_and_s": {"ωB97M-V": [-19.6, -18.5, -17.8, -17.2], "PW6B95-D3(BJ)": [-17.8, -17.1, -16.6, -16.2], "PBE0-D3(BJ)": [-17.1, -16.6, -16.2, -15.8], "r²SCAN-D4": [-9.4, -9.6, -10.2, -10.7], "range": [10.2, 8.9, 7.6, 6.5]}, "ωB97M-V_log10_chance_per_collision": [-10.2, -9.2, -8.5, -8.0], "ωB97M-V_limited_at_300_°C_by": "a saddle", "ωB97M-V_tunnelling_factor_at_the_highest_saddle": [1.3, 1.2, 1.1, 1.1]}, "doubts": ["A single product has to lose its energy in collisions, so at a reactor's low pressure the rate can be far lower, or the product may fall apart in another way.", "Some of these results are doubtful; see the notes after them."], "notes_on_the_results": {"doubts": ["The singlet saddle mixes spins (⟨S²⟩ is 0.18 in ωB97M-V, for 0), so one determinant describes it poorly, and nothing was projected out.", "At 100 °C and 1 bar a complex's free energy in ωB97M-V is 76 kJ/mol under both the free reactants' and the products'. So once collisions have cooled it the pair can be held there, and the products may come far more slowly than this rate, which counts only free reactants."]}, "run_times": ["search over shapes, conformers and spins, with the learned potential OrbMol-v2, 3 runs (6 to 21 atoms): 16 to 214 s each on 4 vCPUs (AMD EPYC).", "ωB97X-D3(BJ) relaxations and vibrations, and single points in four functionals, in PySCF (15 atoms): 1,725 s on 16 vCPUs (AMD EPYC).", "ωB97X-D3(BJ) relaxations and vibrations, and single points in four functionals, in PySCF (6 atoms): 35 s on 4 vCPUs (AMD EPYC).", "ωB97X-D3(BJ) relaxations and vibrations, and single points in four functionals, in PySCF (21 atoms): 8,233 s on 32 vCPUs (AMD EPYC).", "search for a reaction's path, with the learned potential OrbMol-v2, 2 runs (21 atoms): 563 to 698 s each on 16 vCPUs (AMD EPYC).", "ωB97X-D3(BJ) saddle search and vibrations, and single points in four functionals, in PySCF (21 atoms): 7,582 s on 32 vCPUs (AMD EPYC).", "ωB97X-D3(BJ) relaxation of a complex, its vibrations, and single points in four functionals, in PySCF (21 atoms): 3,213 s on 32 vCPUs (Intel Xeon)."]}